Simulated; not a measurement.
{"formula": "LaFeSiN", "space_group": "P4/nmm", "property": "magnetocrystalline anisotropy and orbital moments", "method": {"name": "r²SCAN with spin–orbit coupling, in the projected form, by second variation, summed by tetrahedra", "program": "dft", "known_error": "On 20 ferromagnetic metals in our tests, given their measured structures and orders, it had the measured easy direction for 16 and the anisotropy constant within a factor of two for 10, but another order can reverse its sign. r²SCAN has no unique form for spins that can tilt. On 60 random magnets with small cells, in the DFT code but with smearing, older PAW data and coarser k-meshes, the spin–orbit part in its multicollinear form, which we trust less, differed from the projected form's by a median of 21%, and had the other sign for 6. In the projected form, second variation came within 10% of self-consistent runs for 56 of the 58 of those that had both."}, "notes": ["The anisotropy field is 2K/M, the magnetic hardness is √(K/μ₀M²), and the bound on the energy product is for a coercivity as large as that field.", "The anisotropy is for 0 K, and includes the dipolar energy. We haven't tested the orbital moments against measurements.", "The remaining notes are on the crystal's structure and ground state.", "r²SCAN can give a metal moments that are too large, or that the real one lacks, and can choose the wrong order."], "values": {"anisotropy_constant_MJ_per_m3": 0.83, "anisotropy_energy_meV_per_magnetic_atom": 0.32, "easy_axis": "c", "direction_is_clear_of_the_k_point_error": true, "anisotropy_field_T": 5.8, "magnetic_hardness_parameter": 2.82, "bound_on_the_energy_product_kJ_per_m3": 26, "spin_magnetisation_T": 0.36, "orbital_moments_μB": {"spins along c": {"Fe": 0.061, "Si": -0.003}, "spins along a": {"Fe": 0.048, "Si": -0.001}}}, "structure": {"origin_choice": 2, "cell": {"a": 3.797, "c": 8.634}, "sites": [["La", "2c", 0.25, 0.25, 0.3436], ["Fe", "2a", 0.75, 0.25, 0], ["Si", "2c", 0.25, 0.25, 0.839], ["N", "2c", 0.25, 0.25, 0.6336]], "relaxed_in": "r²SCAN", "starting_structure": "a guess, made by putting other elements into another crystal's structure, and relaxing or resizing it with learned potentials"}, "ground_state": {"method": "r²SCAN", "program": "dft", "energy_above_hull_meV_per_atom": 0, "magnetic_order": "ferromagnetic"}, "notes_on_the_results": {"notes": ["Spin–orbit coupling is added to the collinear state by second variation. In r²SCAN the spin moments within atomic spheres are Fe 2.17, Si −0.04 μB.", "The easy axis is c. Spins at right angles to it, along a, cost 0.323 meV per magnetic atom more, so K = 0.83 MJ/m³, to within about 0.03 from the k-points and how they are summed.", "In meV per magnetic atom, the energy along a less that along c is made of +0.357 from spin–orbit coupling in second variation with smearing, +0.026 from removing the smearing and −0.060 from the dipolar fields between the atoms (without a sample's shape). Half the change in each element's spin–orbit energy is La −0.014, Fe +0.367, Si −0.001, N −0.001. That splits what two elements cause together equally between them, and would add up to the first part if second order were exact.", "Orbital moments are means over a site's atoms, projected on orthogonalised (Löwdin) atomic orbitals, in second variation, and positive where parallel to the atom's spin.", "The dipolar part is summed over the spin density of the run without spin–orbit coupling. It leaves out each atom's field on itself, taking an atom to be all the points that lie nearest to it. With touching spheres as the atoms, it would be −0.059 meV per magnetic atom, in place of −0.060.", "In its projected form, r²SCAN sees the spin density only along the direction that is being tested, so a tilt of the spins away from that direction has no exchange field.", "The finest k-mesh has 3,456 points. The directions' energies are summed on it by tetrahedra, which have no smearing but converge more slowly with the k-mesh. The density, the spin and orbital moments and the elements' shares have a Gaussian smearing of 0.1 eV. The PAW data and the cutoff, of 561 eV, are the defaults of the DFT code."]}, "run_times": {"this_property": ["r²SCAN single point (8 atoms, 432 k-points, spin-polarised): 32 s on 4 vCPUs (Intel Xeon).", "NumPy and SciPy, dipolar sum over the spin density: 5 s on 4 vCPUs (Intel Xeon).", "r²SCAN single point with force-theorem magnetic anisotropy, continued from the converged state (8 atoms, 432 k-points, 3,456-point k-mesh for the non-self-consistent bands, spin-polarised): 3.5 min on 4 vCPUs (Intel Xeon).", "Together these used 16 vCPU-minutes."]}}